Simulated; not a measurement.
{"formula": "Sr3Si2P4", "space_group": "C2/c", "property": "band gap", "method": {"name": "HSE06, without phonons or spin–orbit coupling, but for the values that name the coupling", "program": "dft", "known_error": "In our tests on 150 semiconductors to which it gave 1 to 4 eV, HSE06 missed the measured gap by 0.3 eV on average, and was up to about 1 eV too narrow in ionic ones."}, "notes": ["HSE06's band edges were sought on its k-mesh, at points where the ground state's bands lie at or near their edges, and where its own levels pointed to a narrower gap. So a place that symmetry doesn't fix is usually taken from those bands, and is only rough.", "Coordinates of k are in the reciprocal axes of the conventional cell."], "structure": {"cell": {"a": 9.009, "b": 16.35, "c": 7.184, "beta": 122.34}, "sites": [["Sr", "4e", 0, 0.0575, 0.25], ["Sr", "4e", 0, 0.5646, 0.25], ["Sr", "4e", 0, 0.8118, 0.25], ["Si", "8f", 0.1542, 0.32, 0.3462], ["P", "8f", 0.2451, 0.4307, 0.2546], ["P", "8f", 0.2467, 0.1973, 0.2867]], "relaxed_in": "r²SCAN+rVV10", "starting_structure": "a guess, made by putting other elements into another crystal's structure, and relaxing or resizing it with learned potentials"}, "values": {"band_gap_eV": 1.56, "gap_type": "indirect", "valence_top_at": "near k = (0.42, 0.05, −0.52)", "conduction_bottom_at": "Γ", "least_direct_gap_eV": 1.78, "least_direct_gap_at": "Γ", "band_gap_with_spin_orbit_eV": 1.56}, "ground_state": {"method": "r²SCAN+rVV10", "program": "dft", "energy_above_hull_meV_per_atom": 0, "band_gap_eV": 1.17, "magnetic_order": "none"}, "notes_on_the_results": {"notes": ["Spin–orbit coupling doesn't change the gap in r²SCAN on this structure, and so is taken not to change HSE06's."]}, "run_times": {"this_property": ["HSE06 single point with band energies (18 atoms, 36 k-points, bands at 7 k-points): 21 s on 32 vCPUs (AMD EPYC).", "r²SCAN single point (18 atoms, 24 k-points): 10 s on 4 vCPUs (AMD EPYC).", "r²SCAN single point (18 atoms, 90 k-points): 12 s on 16 vCPUs (AMD EPYC).", "r²SCAN single point with band energies, 2 runs (18 atoms, 24 k-points): 9 s (bands at 20 k-points) and 10 s (bands at 45 k-points) on 16 vCPUs (AMD EPYC).", "r²SCAN single point with band energies (18 atoms, 24 k-points, bands at 15 k-points): 19 s on 4 vCPUs (AMD EPYC).", "r²SCAN+SOC single point with band energies (18 atoms, 24 k-points, with a search for the band edges over many further k-points): 26 s on 16 vCPUs (AMD EPYC).", "Together these used 28 vCPU-minutes.", "Of these, the runs added for a study of the band edges with spin–orbit coupling (methods run: r²SCAN, r²SCAN+SOC) used 17 vCPU-minutes.", "A calculation may also rest on runs that weren't added for it."]}}